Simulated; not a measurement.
{"property": "binding of a point defect to a dislocation", "host": "W", "host_structure": "bcc", "dislocation": "⟨100⟩ edge dislocation", "burgers_vector": "⟨100⟩, 3.15 Å long", "line": "⟨011⟩", "glide_plane": "{011}", "defect": "Mn in place of W", "series": ["Substitutes for W, and its vacancy, at the ⟨100⟩ edge dislocation in W, by defect", "Mn in place of W at the dislocations of W, by dislocation", "Substitutional Mn at the ⟨100⟩ edge dislocation in bcc elements, by host"], "definition": "The defect's energy in the perfect crystal less that at its best place found at the core, each over the same cell without it, so that a positive value means attraction. The defect is defined by the atoms added and removed, and may take any shape.", "cell": "A periodic cell of 588 atoms, 8.9 Å long along the line, has two straight dislocations of opposite sign. Each lies 20 Å from the nearest other, and the cell was strained to cancel its mean normal stresses across the line, which leaves shear stresses of up to 0.7 GPa. One dislocation takes the defect.", "method": "Plane-wave PAW DFT in our DFT code, at 0 K, with no vibrations or spin–orbit coupling. Every run has a cutoff of 330 eV (the middle of its fade, and below the program's default for many elements), with our DFT code's larger frozen core for W, and Gaussian smearing of 0.25 eV. PBEsol relaxed the structures, at its own lattice. The values in r²SCAN and RPBE are single points on those, scaled to each one's own volume. Each supercell's energy follows our DFT code's search for lower electronic states, magnetic ones included. The reference is a perfect supercell of 252 atoms with the same length along the line. Forces are under 0.02 eV/Å, with the atoms over 11 Å across the line from the defect held, on a 1×1×2 k-mesh that is shifted by a quarter step. Half-shifted meshes of 2×2×7 and 3×3×7 in the two cells, run from the same moments with no new search, change PBEsol's binding by +0.00 eV, which is added to each method's value. They also decide between places within 0.08 eV.", "search": "At the core the learned potential PET-OMat made 47 relaxations, from unlike sites and from random leaps. DFT relaxed 3 structures: the lowest of those and some sites picked for their strain or bonding. The perfect crystal was searched likewise, with 1 in DFT.", "known_errors": "This kind of calculation narrowly missed its check against measurements. r²SCAN gave 9 of 13 bindings within a factor of 1.5 (median error 18%), while H in Al, N in Fe, O in Ta and Ag in Al were 36 to 70% too weak. Differences between like cases had 13 of 16 signs right, but a median error of 53%, where 50% was allowed. That covers only the hosts Al, Fe, Ni, Cu, Ag, Ta and W. In a test with embedded-atom potentials, this cell bound a vacancy 3% more strongly in W and 0% more strongly in Fe than a cell over twice as wide. In 5 DFT repeats, a line at least half as long again changed the binding by 0.015 eV (3%) on average. In 11 random cases, a search twice as wide and from another seed changed none by over 0.03 eV (3%). On nine bindings in Al, Cu, Mo and W, eight of them in smaller cells, r²SCAN in VASP differed by 0.012 eV (2%) on average, and by at most 0.035 eV (9%). On 27 in Al, Nb and Ta it differed by 0.029 eV (4%) on average, and most for Fe, whose moments differed too: by 0.12 eV (14%) in Ta, and by 0.23 eV in Nb, where our DFT code found no binding. In 58 tests of r²SCAN, PBEsol and RPBE on small cells, these settings gave forces within 0.5% of those at 600 eV with the default cores.", "binding_energy_eV": {"PBEsol": 2.02, "r²SCAN": 1.46, "RPBE": 1.7}, "agreement": "All find attraction. They span 0.56 eV, or 32% of their mean size.", "by_place": {"about": "PBEsol's binding at each unlike place that it relaxed, on the relaxations' mesh, plus the finer meshes' change of the best place's binding. So the other rows can be 0.1 eV off.", "columns": ["x from the core's middle (Å)", "y", "the clean site's volume (% over the crystal's)", "nearest atoms", "binding (eV)"], "rows": [[0.8, -1.6, -5.7, "11 W at 2.45–3.01 Å", 2.02], [1.6, 1.0, 24.5, "5 W at 2.44–2.91 Å", 0.2], [16.0, -0.6, -0.1, "14 W at 2.69–3.14 Å", 0.0, "between the dislocations"]]}, "structures_in_PBEsol": {"about": "Of the main states. Atoms are given in Å from the guest, with z along the line, and at the core y normal to {011}. The crystal's nearest neighbours are 2.73 Å apart. A Löwdin charge depends on its basis, and suits only a comparison of the two places.", "clean_core": {"atoms_unlike_the_crystal's_by_common_neighbour_analysis_in_4.46_ang_of_line": {"other": 10}}, "at_the_core": {"ang_from_the_core's_middle": 1.8, "side": "the extra half-plane's (compressed)", "clean_site's_Voronoi_volume_percent_over_the_crystal's": -5.7, "nearest_atoms": "11 W at 2.45–3.01 Å", "ang_off_its_site": 0.15, "host_atoms_that_moved_over_0.3_bonds": 0, "Lowdin_charge_e": 0.3, "moment_added_to_the_cell_muB": 0.0, "atoms": ["Mn 0.00 0.00 0.00", "W -1.50 -1.94 0.00", "W 0.52 2.41 0.00", "W 1.49 -1.97 0.00", "W -1.35 0.36 -2.16", "W -1.35 0.35 2.16", "W 1.32 0.29 -2.20", "W 1.32 0.29 2.20", "W 2.76 0.42 0.00", "W -2.75 0.52 0.00", "W 0.00 -2.02 -2.22", "W 0.00 -2.02 2.22"]}, "in_the_perfect_crystal": {"nearest_atoms": "14 W at 2.71–3.13 Å", "ang_off_its_site": 0.0, "host_atoms_that_moved_over_0.3_bonds": 0, "Lowdin_charge_e": 0.44, "moment_added_to_the_cell_muB": 1.9, "guest's_Hirshfeld_moment_muB": 1.85, "atoms": ["Mn 0.00 0.00 0.00", "W 1.56 -2.21 0.00", "W -1.56 2.21 0.00", "W 1.56 2.21 0.00", "W -1.57 -2.21 0.00", "W 1.57 0.00 2.22", "W -1.57 0.00 -2.22", "W 1.56 0.00 -2.22", "W -1.57 0.00 2.22", "W 3.13 0.00 0.00", "W -3.13 0.00 0.00", "W 0.00 2.21 -2.22", "W 0.00 -2.21 2.22", "W 0.00 2.21 2.22", "W 0.00 -2.21 -2.22"]}}, "run_times": ["PBEsol relaxation of the host alone in the dipole's cell, with a search for lower electronic states, in our DFT code (588 atoms): 131 s on one H200.", "a search of a defect's sites and shapes, with the learned potential PET-OMat, 2 runs (252 to 588 atoms): 59 to 190 s each on 16 vCPUs (AMD EPYC, Intel Xeon).", "PBEsol relaxation of the defect in the dipole's cell, with a search for lower electronic states, in our DFT code, 3 runs (588 atoms): 115 to 137 s each on one H100.", "PBEsol single point of the host alone in the dipole's cell, on a finer mesh, in our DFT code (588 atoms): 66 s on one H200.", "PBEsol single point of the defect in the dipole's cell, on a finer mesh, in our DFT code (588 atoms): 66 s on one H100.", "r²SCAN single point of the defect in the dipole's cell, with a search for lower electronic states, in our DFT code (588 atoms): 146 s on one H100.", "r²SCAN single point of the host alone in the dipole's cell, with a search for lower electronic states, in our DFT code (588 atoms): 182 s on one H200.", "RPBE single point of the defect in the dipole's cell, with a search for lower electronic states, in our DFT code (588 atoms): 86 s on one H100.", "RPBE single point of the host alone in the dipole's cell, with a search for lower electronic states, in our DFT code (588 atoms): 100 s on one H200.", "PBEsol relaxation of the host alone in the perfect supercell, with a search for lower electronic states, in our DFT code (252 atoms): 553 s on 16 vCPUs (AMD EPYC).", "PBEsol relaxation of the defect in the perfect supercell, with a search for lower electronic states, in our DFT code (252 atoms): 26 s on one H100.", "PBEsol single point of the host alone in the perfect supercell, on a finer mesh, in our DFT code (252 atoms): 38 s on one H200.", "PBEsol single point of the defect in the perfect supercell, on a finer mesh, in our DFT code (252 atoms): 53 s on one H100.", "r²SCAN single point of the defect in the perfect supercell, with a search for lower electronic states, in our DFT code (252 atoms): 24 s on one H100.", "r²SCAN single point of the host alone in the perfect supercell, with a search for lower electronic states, in our DFT code (252 atoms): 1,137 s on 16 vCPUs (AMD EPYC).", "RPBE single point of the defect in the perfect supercell, with a search for lower electronic states, in our DFT code (252 atoms): 20 s on one H100.", "RPBE single point of the host alone in the perfect supercell, with a search for lower electronic states, in our DFT code (252 atoms): 642 s on 16 vCPUs (AMD EPYC)."]}